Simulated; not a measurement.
{"formula": "Ca4AlGe3", "space_group": "Pmm2", "property": "Bader charges", "method": {"name": "r²SCAN, with Bader's analysis of the density", "program": "our DFT code", "known_error": "In our tests on over 100 crystals, our DFT code's and VASP's mean charges of an element differed by 0.01 e in the median, and by about 0.3 e at most, in perchlorates, where our DFT code's match a calculation with all the electrons."}, "notes": ["Sites are numbered by element in the order of the structure's list, and are given only where an element's atoms differ by 0.05 e or more.", "A Bader charge is not an oxidation state: in a salt it's usually smaller, and in an alloy it also counts how the atoms share the space.", "Our own script averages the atoms' charges, and gives any maximum of the density on a bond between two like atoms of a non-metal or metalloid to those atoms.", "Electrons between the atoms, as in an electride, count as an atom's unless the density has a maximum there."], "structure": {"cell": {"a": 4.095, "b": 4.558, "c": 10.928}, "sites": [["Ca", "1a", 0, 0, 0], ["Ca", "1b", 0, 0.5, 0.4903], ["Ca", "1c", 0.5, 0, 0.2687], ["Ca", "1d", 0.5, 0.5, 0.772], ["Al", "1a", 0, 0, 0.6972], ["Ge", "1b", 0, 0.5, 0.2065], ["Ge", "1c", 0.5, 0, 0.5555], ["Ge", "1d", 0.5, 0.5, 0.0604]], "relaxed_in": "r²SCAN", "starting_structure": "a guess, made by putting other elements into a structure that a learned potential had relaxed, and scaling its cell"}, "values": {"mean_charges_e": {"Ca": 1.35, "Al": -0.39, "Ge": -1.67}, "charges_of_unlike_sites_e": {"Ge1": -1.34, "Ge2": -2.36, "Ge3": -1.31}, "mean_basin_volumes_Å3": {"Ca": 15.6, "Al": 31.1, "Ge": 36.9}}, "ground_state": {"method": "r²SCAN", "program": "our DFT code", "energy_above_hull_meV_per_atom": 15, "magnetic_order": "none"}, "run_times": {"this_property": ["Our DFT code, r²SCAN single point with Bader charges (8 atoms, 432 k-points): 28 s on 4 vCPUs (AMD EPYC)."]}}